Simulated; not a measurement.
{"series": "Diffusion of Cl along grain boundaries of Cu (fcc)", "what_changes": "the boundary", "about": "These values are gathered from the members' own records, and the series may have further members that aren't given here. A pair of members is compared in the methods that have both. The methods disagree on it if two put it in opposite orders, each by more than any stated margin, and it's otherwise too close to tell if one is within that margin. Signs are counted likewise. A percentage is null where the mean size is within the margin. Agreement between methods doesn't show that they're right.", "quantities": [{"quantity": "activation energy in the easiest direction, in eV", "methods_and_checks": ["r²SCAN forms and saddles in the DFT code, from a learned potential's search, with the other methods as single points on those structures, scaled to their own lattices. They're at 0 K, with one defect in a small periodic cell. Each activation energy counts from the lowest state in its own cell, so a boundary that binds the mover can have a higher one than the crystal and still carry more. H, B, C, N and O were made to travel only as interstitials. This sort missed its lab check, of activation energies in metals. Differences between guests in one metal were off by 0.41 eV, or 148% of their measured size. Differences between metals' self-diffusion were off by 0.50 eV, or 54% of their measured size. Most guests' measurements are of the triple product, which includes segregation, and were compared with the route's top over the guest in the perfect crystal. The median of three of our higher-energy boundaries stood for a polycrystal. Each was taken in its easiest direction, though a real polycrystal needs the harder ones too."], "members": [{"member": "Σ3 (111)[1-10] symmetric tilt boundary", "r²SCAN": 1.36, "PBEsol": 1.53, "RPBE": 1.17}, {"member": "Σ11 (113)[1-10] symmetric tilt boundary", "r²SCAN": 1.17, "PBEsol": 1.26, "RPBE": 0.99}, {"member": "Σ7 (111) twist boundary", "r²SCAN": 1.37, "PBEsol": 1.5, "RPBE": 1.17}, {"member": "Σ3 (112)[1-10] symmetric tilt boundary", "note": "For Cl on a site, at the boundary: in its lowest form the two sides have sheared by 0.5 Å, which one defect couldn't do to a wide boundary, so its energy depends on the cell's coverage. For Cl in place of Cu, with one Cu vacancy, at the boundary: its highest hop along [1-10] moves 5 atoms at once, by 7.0 Å in all, in a cell only 8.0 Å wide, so its barrier may depend on that width. For Cl as an interstitial, or on a site beside an interstitial Cu atom, at the boundary: at its highest point in either direction the two sides have sheared by 0.6 Å, which one defect couldn't do to a wide boundary, so that barrier may depend on the cell's width.", "r²SCAN": 1.03, "PBEsol": 1.03, "RPBE": 0.87}, {"member": "Σ9 (114)[1-10] symmetric tilt boundary", "r²SCAN": 1.04, "PBEsol": 1.17, "RPBE": 0.93}, {"member": "Σ9 (111)/(-1-15)[1-10] asymmetric tilt boundary", "note": "For Cl in place of Cu, with one Cu vacancy, at the boundary: in this narrow cell it can travel through its periodic image, by a closed row of displaced atoms or by leaving a part of itself behind, which is no lone defect's route. Such forms, and the hops whose proposed paths do so, were set aside. For Cl in place of Cu, with one Cu vacancy, at the boundary: its highest hop along [1-10] moves 4 atoms at once, by 6.5 Å in all, in a cell only 7.6 Å wide, so its barrier may depend on that width. For Cl as an interstitial, or on a site beside an interstitial Cu atom, at the boundary: in this narrow cell it can travel through its periodic image, by a closed row of displaced atoms or by leaving a part of itself behind, which is no lone defect's route. Such forms, and the hops whose proposed paths do so, were set aside, though one such form lies 0.07 eV lower in r²SCAN, at the relaxations' settings. ", "r²SCAN": 0.89, "PBEsol": 0.99, "RPBE": 0.75}, {"member": "Σ27 (115)[1-10] symmetric tilt boundary", "r²SCAN": 0.98, "PBEsol": 1.0, "RPBE": 0.89}, {"member": "Σ11 (332)[1-10] symmetric tilt boundary", "r²SCAN": 0.87, "PBEsol": 0.92, "RPBE": 0.74}, {"member": "Σ5 (001) twist boundary", "note": "For Cl in place of Cu, with one Cu vacancy, at the boundary: its highest hop along [310] moves 4 atoms at once, by 7.4 Å in all, in a cell only 8.0 Å wide, so its barrier may depend on that width.", "r²SCAN": 0.79, "PBEsol": 0.83, "RPBE": 0.68}, {"member": "Σ13 (320)[001] symmetric tilt boundary", "r²SCAN": 1.06, "PBEsol": 1.07, "RPBE": 0.92}, {"member": "Σ9 (221)[1-10] symmetric tilt boundary", "r²SCAN": 0.64, "PBEsol": 0.63, "RPBE": 0.57}, {"member": "Σ19 (331)[1-10] symmetric tilt boundary", "r²SCAN": 0.93, "PBEsol": 0.91, "RPBE": 0.81}, {"member": "Σ13 (431)[-111] symmetric tilt boundary", "r²SCAN": 1.24, "PBEsol": 1.37, "RPBE": 1.11}, {"member": "Σ13 (510)[001] symmetric tilt boundary", "r²SCAN": 1.01, "PBEsol": 0.89, "RPBE": 0.93}, {"member": "Σ7 (321)[-111] symmetric tilt boundary", "r²SCAN": 0.89, "PBEsol": 0.93, "RPBE": 0.78}, {"member": "Σ5 (310)[001] symmetric tilt boundary", "r²SCAN": 1.0, "PBEsol": 0.87, "RPBE": 0.93}, {"member": "Σ17 (410)[001] symmetric tilt boundary", "note": "For Cl as an interstitial, or on a site beside an interstitial Cu atom, at the boundary: in this narrow cell it can travel through its periodic image, by a closed row of displaced atoms or by leaving a part of itself behind, which is no lone defect's route. Such forms, and the hops whose proposed paths do so, were set aside. For Cl as an interstitial, or on a site beside an interstitial Cu atom, at the boundary: its highest hop along [001] moves 4 atoms at once, by 7.2 Å in all, in a cell only 9.1 Å wide, so its barrier may depend on that width.", "r²SCAN": 1.24, "PBEsol": 1.16, "RPBE": 1.09}, {"member": "Σ5 (210)[001] symmetric tilt boundary", "r²SCAN": 0.97, "PBEsol": 0.84, "RPBE": 0.84}], "agreement": {"margin": 0.05, "all methods": {"on_each_member's_sign": {"agree": 18, "disagree": 0}, "on_each_pair's_order": {"agree": 107, "disagree": 10, "too_close_to_tell": 36}}, "PBEsol against r²SCAN": {"on_each_member's_sign": {"agree": 18, "disagree": 0}, "on_each_pair's_order": {"agree": 111, "disagree": 7, "too_close_to_tell": 35}, "mean_difference": 0.0233, "mean_absolute_difference_as_percent_of_the_mean_size": 7.6, "mean_absolute_difference_in_changes_between_members_as_percent_of_their_mean_size": 49.8}, "RPBE against r²SCAN": {"on_each_member's_sign": {"agree": 18, "disagree": 0}, "on_each_pair's_order": {"agree": 125, "disagree": 0, "too_close_to_tell": 28}, "mean_difference": -0.128, "mean_absolute_difference_as_percent_of_the_mean_size": 12.5, "mean_absolute_difference_in_changes_between_members_as_percent_of_their_mean_size": 20.4}}}, {"quantity": "segregation energy of the lowest state, in eV (negative where it's bound)", "methods_and_checks": ["r²SCAN forms and saddles in the DFT code, from a learned potential's search, with the other methods as single points on those structures, scaled to their own lattices. They're at 0 K, with one defect in a small periodic cell. Each activation energy counts from the lowest state in its own cell, so a boundary that binds the mover can have a higher one than the crystal and still carry more. H, B, C, N and O were made to travel only as interstitials. This sort missed its lab check, of activation energies in metals. Differences between guests in one metal were off by 0.41 eV, or 148% of their measured size. Differences between metals' self-diffusion were off by 0.50 eV, or 54% of their measured size. Most guests' measurements are of the triple product, which includes segregation, and were compared with the route's top over the guest in the perfect crystal. The median of three of our higher-energy boundaries stood for a polycrystal. Each was taken in its easiest direction, though a real polycrystal needs the harder ones too."], "members": [{"member": "Σ3 (111)[1-10] symmetric tilt boundary", "r²SCAN": 0.01, "PBEsol": 0.0, "RPBE": 0.01}, {"member": "Σ11 (113)[1-10] symmetric tilt boundary", "r²SCAN": -0.5, "PBEsol": -0.46, "RPBE": -0.42}, {"member": "Σ7 (111) twist boundary", "r²SCAN": -0.6, "PBEsol": -0.56, "RPBE": -0.5}, {"member": "Σ3 (112)[1-10] symmetric tilt boundary", "note": "For Cl on a site, at the boundary: in its lowest form the two sides have sheared by 0.5 Å, which one defect couldn't do to a wide boundary, so its energy depends on the cell's coverage. For Cl in place of Cu, with one Cu vacancy, at the boundary: its highest hop along [1-10] moves 5 atoms at once, by 7.0 Å in all, in a cell only 8.0 Å wide, so its barrier may depend on that width. For Cl as an interstitial, or on a site beside an interstitial Cu atom, at the boundary: at its highest point in either direction the two sides have sheared by 0.6 Å, which one defect couldn't do to a wide boundary, so that barrier may depend on the cell's width.", "r²SCAN": -0.64, "PBEsol": -0.5, "RPBE": -0.53}, {"member": "Σ9 (114)[1-10] symmetric tilt boundary", "r²SCAN": -0.56, "PBEsol": -0.49, "RPBE": -0.49}, {"member": "Σ9 (111)/(-1-15)[1-10] asymmetric tilt boundary", "note": "For Cl in place of Cu, with one Cu vacancy, at the boundary: in this narrow cell it can travel through its periodic image, by a closed row of displaced atoms or by leaving a part of itself behind, which is no lone defect's route. Such forms, and the hops whose proposed paths do so, were set aside. For Cl in place of Cu, with one Cu vacancy, at the boundary: its highest hop along [1-10] moves 4 atoms at once, by 6.5 Å in all, in a cell only 7.6 Å wide, so its barrier may depend on that width. For Cl as an interstitial, or on a site beside an interstitial Cu atom, at the boundary: in this narrow cell it can travel through its periodic image, by a closed row of displaced atoms or by leaving a part of itself behind, which is no lone defect's route. Such forms, and the hops whose proposed paths do so, were set aside, though one such form lies 0.07 eV lower in r²SCAN, at the relaxations' settings. ", "r²SCAN": -0.75, "PBEsol": -0.6, "RPBE": -0.62}, {"member": "Σ27 (115)[1-10] symmetric tilt boundary", "r²SCAN": -0.52, "PBEsol": -0.43, "RPBE": -0.45}, {"member": "Σ11 (332)[1-10] symmetric tilt boundary", "r²SCAN": -0.96, "PBEsol": -0.84, "RPBE": -0.82}, {"member": "Σ5 (001) twist boundary", "note": "For Cl in place of Cu, with one Cu vacancy, at the boundary: its highest hop along [310] moves 4 atoms at once, by 7.4 Å in all, in a cell only 8.0 Å wide, so its barrier may depend on that width.", "r²SCAN": -0.94, "PBEsol": -0.8, "RPBE": -0.82}, {"member": "Σ13 (320)[001] symmetric tilt boundary", "r²SCAN": -1.28, "PBEsol": -1.11, "RPBE": -1.11}, {"member": "Σ9 (221)[1-10] symmetric tilt boundary", "r²SCAN": -0.78, "PBEsol": -0.69, "RPBE": -0.69}, {"member": "Σ19 (331)[1-10] symmetric tilt boundary", "r²SCAN": -1.02, "PBEsol": -0.92, "RPBE": -0.87}, {"member": "Σ13 (431)[-111] symmetric tilt boundary", "r²SCAN": -1.25, "PBEsol": -1.12, "RPBE": -1.1}, {"member": "Σ13 (510)[001] symmetric tilt boundary", "r²SCAN": -1.7, "PBEsol": -1.44, "RPBE": -1.47}, {"member": "Σ7 (321)[-111] symmetric tilt boundary", "r²SCAN": -1.06, "PBEsol": -0.93, "RPBE": -0.91}, {"member": "Σ5 (310)[001] symmetric tilt boundary", "r²SCAN": -1.31, "PBEsol": -1.1, "RPBE": -1.15}, {"member": "Σ17 (410)[001] symmetric tilt boundary", "note": "For Cl as an interstitial, or on a site beside an interstitial Cu atom, at the boundary: in this narrow cell it can travel through its periodic image, by a closed row of displaced atoms or by leaving a part of itself behind, which is no lone defect's route. Such forms, and the hops whose proposed paths do so, were set aside. For Cl as an interstitial, or on a site beside an interstitial Cu atom, at the boundary: its highest hop along [001] moves 4 atoms at once, by 7.2 Å in all, in a cell only 9.1 Å wide, so its barrier may depend on that width.", "r²SCAN": -1.62, "PBEsol": -1.35, "RPBE": -1.39}, {"member": "Σ5 (210)[001] symmetric tilt boundary", "r²SCAN": -1.37, "PBEsol": -1.15, "RPBE": -1.2}], "agreement": {"margin": 0.05, "all methods": {"on_each_member's_sign": {"agree": 17, "disagree": 0, "too_close_to_tell": 1}, "on_each_pair's_order": {"agree": 133, "disagree": 0, "too_close_to_tell": 20}}, "PBEsol against r²SCAN": {"on_each_member's_sign": {"agree": 17, "disagree": 0, "too_close_to_tell": 1}, "on_each_pair's_order": {"agree": 136, "disagree": 0, "too_close_to_tell": 17}, "mean_difference": 0.131, "mean_absolute_difference_as_percent_of_the_mean_size": 14.1, "mean_absolute_difference_in_changes_between_members_as_percent_of_their_mean_size": 17.1}, "RPBE against r²SCAN": {"on_each_member's_sign": {"agree": 17, "disagree": 0, "too_close_to_tell": 1}, "on_each_pair's_order": {"agree": 138, "disagree": 0, "too_close_to_tell": 15}, "mean_difference": 0.129, "mean_absolute_difference_as_percent_of_the_mean_size": 13.8, "mean_absolute_difference_in_changes_between_members_as_percent_of_their_mean_size": 12.7}}}, {"quantity": "activation energy in the easiest direction less the perfect crystal's, in eV", "methods_and_checks": ["r²SCAN forms and saddles in the DFT code, from a learned potential's search, with the other methods as single points on those structures, scaled to their own lattices. They're at 0 K, with one defect in a small periodic cell. Each activation energy counts from the lowest state in its own cell, so a boundary that binds the mover can have a higher one than the crystal and still carry more. H, B, C, N and O were made to travel only as interstitials. This sort missed its lab check, of activation energies in metals. Differences between guests in one metal were off by 0.41 eV, or 148% of their measured size. Differences between metals' self-diffusion were off by 0.50 eV, or 54% of their measured size. Most guests' measurements are of the triple product, which includes segregation, and were compared with the route's top over the guest in the perfect crystal. The median of three of our higher-energy boundaries stood for a polycrystal. Each was taken in its easiest direction, though a real polycrystal needs the harder ones too."], "members": [{"member": "Σ3 (111)[1-10] symmetric tilt boundary", "r²SCAN": -0.08}, {"member": "Σ11 (113)[1-10] symmetric tilt boundary", "r²SCAN": -0.27, "PBEsol": -0.33, "RPBE": -0.26}, {"member": "Σ7 (111) twist boundary", "PBEsol": -0.1}, {"member": "Σ3 (112)[1-10] symmetric tilt boundary", "note": "For Cl on a site, at the boundary: in its lowest form the two sides have sheared by 0.5 Å, which one defect couldn't do to a wide boundary, so its energy depends on the cell's coverage. For Cl in place of Cu, with one Cu vacancy, at the boundary: its highest hop along [1-10] moves 5 atoms at once, by 7.0 Å in all, in a cell only 8.0 Å wide, so its barrier may depend on that width. For Cl as an interstitial, or on a site beside an interstitial Cu atom, at the boundary: at its highest point in either direction the two sides have sheared by 0.6 Å, which one defect couldn't do to a wide boundary, so that barrier may depend on the cell's width.", "r²SCAN": -0.41, "PBEsol": -0.57, "RPBE": -0.37}, {"member": "Σ9 (114)[1-10] symmetric tilt boundary", "r²SCAN": -0.4, "PBEsol": -0.43, "RPBE": -0.31}, {"member": "Σ9 (111)/(-1-15)[1-10] asymmetric tilt boundary", "note": "For Cl in place of Cu, with one Cu vacancy, at the boundary: in this narrow cell it can travel through its periodic image, by a closed row of displaced atoms or by leaving a part of itself behind, which is no lone defect's route. Such forms, and the hops whose proposed paths do so, were set aside. For Cl in place of Cu, with one Cu vacancy, at the boundary: its highest hop along [1-10] moves 4 atoms at once, by 6.5 Å in all, in a cell only 7.6 Å wide, so its barrier may depend on that width. For Cl as an interstitial, or on a site beside an interstitial Cu atom, at the boundary: in this narrow cell it can travel through its periodic image, by a closed row of displaced atoms or by leaving a part of itself behind, which is no lone defect's route. Such forms, and the hops whose proposed paths do so, were set aside, though one such form lies 0.07 eV lower in r²SCAN, at the relaxations' settings. ", "r²SCAN": -0.56, "PBEsol": -0.61, "RPBE": -0.49}, {"member": "Σ27 (115)[1-10] symmetric tilt boundary", "r²SCAN": -0.46, "PBEsol": -0.6, "RPBE": -0.36}, {"member": "Σ11 (332)[1-10] symmetric tilt boundary", "r²SCAN": -0.57, "PBEsol": -0.67, "RPBE": -0.51}, {"member": "Σ5 (001) twist boundary", "note": "For Cl in place of Cu, with one Cu vacancy, at the boundary: its highest hop along [310] moves 4 atoms at once, by 7.4 Å in all, in a cell only 8.0 Å wide, so its barrier may depend on that width.", "r²SCAN": -0.65, "PBEsol": -0.76, "RPBE": -0.56}, {"member": "Σ13 (320)[001] symmetric tilt boundary", "r²SCAN": -0.38, "PBEsol": -0.53, "RPBE": -0.32}, {"member": "Σ9 (221)[1-10] symmetric tilt boundary", "r²SCAN": -0.8, "PBEsol": -0.96, "RPBE": -0.67}, {"member": "Σ19 (331)[1-10] symmetric tilt boundary", "r²SCAN": -0.52, "PBEsol": -0.69, "RPBE": -0.43}, {"member": "Σ13 (431)[-111] symmetric tilt boundary", "r²SCAN": -0.2, "PBEsol": -0.23, "RPBE": -0.14}, {"member": "Σ13 (510)[001] symmetric tilt boundary", "r²SCAN": -0.43, "PBEsol": -0.7, "RPBE": -0.31}, {"member": "Σ7 (321)[-111] symmetric tilt boundary", "r²SCAN": -0.55, "PBEsol": -0.67, "RPBE": -0.46}, {"member": "Σ5 (310)[001] symmetric tilt boundary", "r²SCAN": -0.44, "PBEsol": -0.73, "RPBE": -0.31}, {"member": "Σ17 (410)[001] symmetric tilt boundary", "note": "For Cl as an interstitial, or on a site beside an interstitial Cu atom, at the boundary: in this narrow cell it can travel through its periodic image, by a closed row of displaced atoms or by leaving a part of itself behind, which is no lone defect's route. Such forms, and the hops whose proposed paths do so, were set aside. For Cl as an interstitial, or on a site beside an interstitial Cu atom, at the boundary: its highest hop along [001] moves 4 atoms at once, by 7.2 Å in all, in a cell only 9.1 Å wide, so its barrier may depend on that width.", "r²SCAN": -0.2, "PBEsol": -0.44, "RPBE": -0.16}, {"member": "Σ5 (210)[001] symmetric tilt boundary", "r²SCAN": -0.47, "PBEsol": -0.75, "RPBE": -0.4}]}, {"quantity": "activation energy of that mover's dilute flux in the easiest direction less the perfect crystal's, in eV (with the segregation energy counted)", "methods_and_checks": ["r²SCAN forms and saddles in the DFT code, from a learned potential's search, with the other methods as single points on those structures, scaled to their own lattices. They're at 0 K, with one defect in a small periodic cell. Each activation energy counts from the lowest state in its own cell, so a boundary that binds the mover can have a higher one than the crystal and still carry more. H, B, C, N and O were made to travel only as interstitials. This sort missed its lab check, of activation energies in metals. Differences between guests in one metal were off by 0.41 eV, or 148% of their measured size. Differences between metals' self-diffusion were off by 0.50 eV, or 54% of their measured size. Most guests' measurements are of the triple product, which includes segregation, and were compared with the route's top over the guest in the perfect crystal. The median of three of our higher-energy boundaries stood for a polycrystal. Each was taken in its easiest direction, though a real polycrystal needs the harder ones too."], "members": [{"member": "Σ3 (111)[1-10] symmetric tilt boundary"}, {"member": "Σ11 (113)[1-10] symmetric tilt boundary", "r²SCAN": -0.78, "PBEsol": -0.79, "RPBE": -0.68}, {"member": "Σ7 (111) twist boundary", "r²SCAN": -0.67, "PBEsol": -0.66, "RPBE": -0.57}, {"member": "Σ3 (112)[1-10] symmetric tilt boundary", "note": "For Cl on a site, at the boundary: in its lowest form the two sides have sheared by 0.5 Å, which one defect couldn't do to a wide boundary, so its energy depends on the cell's coverage. For Cl in place of Cu, with one Cu vacancy, at the boundary: its highest hop along [1-10] moves 5 atoms at once, by 7.0 Å in all, in a cell only 8.0 Å wide, so its barrier may depend on that width. For Cl as an interstitial, or on a site beside an interstitial Cu atom, at the boundary: at its highest point in either direction the two sides have sheared by 0.6 Å, which one defect couldn't do to a wide boundary, so that barrier may depend on the cell's width.", "r²SCAN": -1.06, "PBEsol": -1.07, "RPBE": -0.9}, {"member": "Σ9 (114)[1-10] symmetric tilt boundary", "r²SCAN": -0.96, "PBEsol": -0.91, "RPBE": -0.8}, {"member": "Σ9 (111)/(-1-15)[1-10] asymmetric tilt boundary", "note": "For Cl in place of Cu, with one Cu vacancy, at the boundary: in this narrow cell it can travel through its periodic image, by a closed row of displaced atoms or by leaving a part of itself behind, which is no lone defect's route. Such forms, and the hops whose proposed paths do so, were set aside. For Cl in place of Cu, with one Cu vacancy, at the boundary: its highest hop along [1-10] moves 4 atoms at once, by 6.5 Å in all, in a cell only 7.6 Å wide, so its barrier may depend on that width. For Cl as an interstitial, or on a site beside an interstitial Cu atom, at the boundary: in this narrow cell it can travel through its periodic image, by a closed row of displaced atoms or by leaving a part of itself behind, which is no lone defect's route. Such forms, and the hops whose proposed paths do so, were set aside, though one such form lies 0.07 eV lower in r²SCAN, at the relaxations' settings. ", "r²SCAN": -1.31, "PBEsol": -1.21, "RPBE": -1.12}, {"member": "Σ27 (115)[1-10] symmetric tilt boundary", "r²SCAN": -0.98, "PBEsol": -1.03, "RPBE": -0.81}, {"member": "Σ11 (332)[1-10] symmetric tilt boundary", "r²SCAN": -1.53, "PBEsol": -1.52, "RPBE": -1.33}, {"member": "Σ5 (001) twist boundary", "note": "For Cl in place of Cu, with one Cu vacancy, at the boundary: its highest hop along [310] moves 4 atoms at once, by 7.4 Å in all, in a cell only 8.0 Å wide, so its barrier may depend on that width.", "r²SCAN": -1.6, "PBEsol": -1.56, "RPBE": -1.39}, {"member": "Σ13 (320)[001] symmetric tilt boundary", "r²SCAN": -1.67, "PBEsol": -1.64, "RPBE": -1.43}, {"member": "Σ9 (221)[1-10] symmetric tilt boundary", "r²SCAN": -1.58, "PBEsol": -1.66, "RPBE": -1.36}, {"member": "Σ19 (331)[1-10] symmetric tilt boundary", "r²SCAN": -1.54, "PBEsol": -1.61, "RPBE": -1.31}, {"member": "Σ13 (431)[-111] symmetric tilt boundary", "r²SCAN": -1.46, "PBEsol": -1.35, "RPBE": -1.23}, {"member": "Σ13 (510)[001] symmetric tilt boundary", "r²SCAN": -2.13, "PBEsol": -2.15, "RPBE": -1.78}, {"member": "Σ7 (321)[-111] symmetric tilt boundary", "r²SCAN": -1.61, "PBEsol": -1.6, "RPBE": -1.37}, {"member": "Σ5 (310)[001] symmetric tilt boundary", "r²SCAN": -1.76, "PBEsol": -1.83, "RPBE": -1.47}, {"member": "Σ17 (410)[001] symmetric tilt boundary", "note": "For Cl as an interstitial, or on a site beside an interstitial Cu atom, at the boundary: in this narrow cell it can travel through its periodic image, by a closed row of displaced atoms or by leaving a part of itself behind, which is no lone defect's route. Such forms, and the hops whose proposed paths do so, were set aside. For Cl as an interstitial, or on a site beside an interstitial Cu atom, at the boundary: its highest hop along [001] moves 4 atoms at once, by 7.2 Å in all, in a cell only 9.1 Å wide, so its barrier may depend on that width.", "r²SCAN": -1.82, "PBEsol": -1.79, "RPBE": -1.55}, {"member": "Σ5 (210)[001] symmetric tilt boundary", "r²SCAN": -1.84, "PBEsol": -1.9, "RPBE": -1.6}]}]}